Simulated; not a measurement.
{"material": "P4mm BaTiO₃(110) on P3₁21 BaZnO₂(01-12)", "family": "junctions of semiconductors and insulators", "design": {"substrate": "BaZnO2", "film": "BaTiO3", "fit": 1}, "method": "One abrupt interface between two stoichiometric slabs in vacuum, at 0 K, with the film strained to the substrate. Indices are on the axes of each space group's standard setting. Each crystal was relaxed beforehand in r²SCAN+rVV10 in VASP. The learned potential PET-MAD ranked its faces and endings, and with D3 chose the arrangement, and but for magnetic metals and some other magnets set the film's thinning and inner displacements and each slab's far face, which DFT holds as they are. r²SCAN+rVV10 in our DFT code (PAW, 480 eV, dipole correction) relaxed up to 6 Å on each side of the interface, and the same atoms of each slab alone, for up to three pairs of endings. The values are those of the pair with the highest work of separation less the cost of its two cuts, which is the potential's less what the bare slabs gain in DFT. Band edges are those of the unstrained bulk crystals in HSE06, plus any spin–orbit shift from r²SCAN in VASP, lined up by the atoms' potentials in each slab's middle, and followed to the interface along any field there.", "check_against_measurements": {"summary": "The valence offsets were compared with published measurements on 103 pairs, whatever face was measured, and the conduction offsets on 40, many of them derived from measured gaps. They were 0.91 and 0.93 eV off (root mean square). Half of the valence offsets were within 0.38 eV, but 19 missed by over 1 eV, and the worst by 3.9 eV. Sorted afterwards, those with a face that is said to be made neutral by a partly filled plane, or with a warning of a field, did no better than predicting no change, and those with a gap of over 6 eV were about 1.2 eV off. The work and the dipole are unchecked. About a fifth of the library was added after this comparison: most of its magnets, ordered alloys and semimetals, every crystal of over 24 atoms, and those with Pr, Nd or a noble gas.", "properties": {"valence offset": {"bar": "missed, with a mean error in a change of 0.92 eV, against a bar of 0.35 and 1.76 for predicting no change", "least_change_taken_as_resolved": "0.95 eV"}, "conduction offset": {"bar": "missed, with a mean error in a change of 0.70 eV, against a bar of 0.35 and 1.42 for predicting no change", "least_change_taken_as_resolved": "0.95 eV"}}}, "warnings": ["Nothing tests how far the two crystals would react in time, or whether this interface could be grown. Other faces, endings or oxygen contents can give very different values."], "caution": "Some of these results are doubtful; see the notes after them.", "substrate": {"formula": "BaZnO2", "space_group": "P3_121", "lattice_lengths_A": [5.863, 5.863, 6.701], "face": "(01-12)", "cells_in_the_ending": 1, "outer_planes_before_relaxing": "O, O at 0.3 Å, Ba₃Zn₂O at 1.2 Å, ZnO at 1.5 Å (the cut goes through a plane of O₂, and leaves it partly filled, with O)", "on_the_relaxed_bare_face": "each element's outermost atom lies at a depth of 0.0 Å for O, 0.8 Å for Ba and 1.1 Å for Zn", "hse06_gap_eV": 3.98, "r2scan_rvv10_gap_without_spin_orbit_coupling_eV": 2.82, "spin_orbit_coupling_included": true, "bare_ionisation_energy_eV": 5.98, "bare_electron_affinity_eV": 2.0}, "film": {"formula": "BaTiO3", "space_group": "P4mm", "lattice_lengths_A": [3.976, 3.976, 4.038], "face": "(110)", "cells_in_the_ending": 1, "outer_planes_before_relaxing": "O, BaTiO at 1.4 Å, O₂ at 2.8 Å (the cut goes through a plane of O₂, and leaves it partly filled, with O)", "on_the_relaxed_bare_face": "each element's outermost atom lies at a depth of 0.0 Å for O, 1.0 Å for Ba and 1.2 Å for Ti", "note": "The lattice lengths are the unstrained crystal's, and the bare levels the strained film's.", "hse06_gap_eV": 3.28, "r2scan_rvv10_gap_without_spin_orbit_coupling_eV": 2.21, "spin_orbit_coupling_included": true, "bare_ionisation_energy_eV": 6.8, "bare_electron_affinity_eV": 3.52}, "fit": "3 cells of BaTiO₃(110) on 1 of BaZnO₂(01-12), with [1-10] along [2-1-10], in 71.3 Å² and 189 atoms; the film is strained by +4.3% and +0.4% in the plane and +0.3% along its normal", "values": {"valence_offset_eV": -0.86, "conduction_offset_eV": -1.56, "work_of_separation_J_per_m2": 1.77, "shortest_distance_across_A": 1.89, "interface_dipole_eV": -0.04, "alignment": "staggered (type II), with the lower conduction edge in BaTiO₃ and the higher valence edge in BaZnO₂"}, "standard_errors": {}, "definitions": {"valence_offset_eV": "The film's valence edge less the substrate's.", "conduction_offset_eV": "The film's conduction edge less the substrate's.", "work_of_separation_J_per_m2": "The energy to part the interface into two relaxed slabs, with the film still strained.", "shortest_distance_across_A": "The shortest distance between an atom of the substrate and one of the film.", "interface_dipole_eV": "How far joining raises the film's levels against the substrate's, from where a common vacuum level puts them."}, "search": ["the learned potential PET-MAD, with D3's dispersion, relaxed 32 placings, and has a work of separation of 1.86 J/m² for this one", "BaZnO₂ ends, before relaxing and in one cell of its face, in O, O at 0.3 Å, Ba₃Zn₂O at 1.2 Å, ZnO at 1.5 Å (the cut goes through a plane of O₂, and leaves it partly filled, with O)", "BaTiO₃ ends, before relaxing and in one cell of its face, in O, BaTiO at 1.4 Å, O₂ at 2.8 Å (the cut goes through a plane of O₂, and leaves it partly filled, with O)"], "other_endings": [], "bonding": "shortest distance across 1.89 Å (Ti–O, the film's atom first); contacts within 1.17 times their covalent radii and 0.7 Å of both atoms' shortest: Ti–O 1.4 per nm² at 1.89 Å, O–Zn 1.4 per nm² at 2.12 Å, Ba–O 4.2 per nm² at 2.61–2.67 Å, O–Ba 9.8 per nm² at 2.63–3.15 Å", "structure": {"cell_A": [[5.863, 0.0, 0.0], [0.0, 12.166, 0.0], [0.0, 0.0, 51.84]], "symbols": "O O Zn O Ba Ba Zn Ba O Zn O O O O Zn O Ba Ba Zn Ba O Zn O O O O Zn O Ba Ba Zn Ba O Zn O O O O Zn O Ba Ba Zn Ba O Zn O O O O Zn O Ba Ba Zn Ba O Zn O O O O Zn O Ba Ba Zn Ba O Zn O O O O Zn O Ba Ba Zn Ba O Zn O O O Ba Ti O O O Ba Ti O O O Ba Ti O O O Ba Ti O O O Ba Ti O O O Ba Ti O O O Ba Ti O O O Ba Ti O O O Ba Ti O O O Ba Ti O O O Ba Ti O O O Ba Ti O O O Ba Ti O O O Ba Ti O O O Ba Ti O O O Ba Ti O O O Ba Ti O O O Ba Ti O O O Ba Ti O O O Ba Ti O O O Ba Ti O O", "substrate_atoms": 84, "positions_from_the_learned_potential_A": [[5.49, 4.65, 6.56], [2.18, 8.6, 6.88], [3.78, 8.88, 7.64], [4.27, 2.1, 7.65], [0.95, 2.71, 7.35], [0.94, 6.5, 7.46], [3.62, 0.43, 7.88], [0.9, 10.53, 7.69], [4.14, 10.84, 7.85], [4.16, 4.15, 7.73], [2.49, 4.56, 8.55], [5.13, 8.23, 8.73], [1.94, 0.64, 8.93], [5.36, 4.19, 9.57], [1.23, 4.69, 10.13], [1.28, 10.14, 10.26], [3.9, 10.46, 10.49], [3.81, 2.37, 10.37], [0.51, 8.39, 10.33], [3.97, 6.27, 10.36], [1.33, 6.69, 10.47], [1.19, 12.14, 10.56], [5.35, 0.36, 11.33], [2.12, 3.97, 11.67], [5.04, 8.65, 11.87], [2.42, 0.03, 12.2], [4.15, 0.46, 12.92], [4.26, 5.89, 13.02], [1.01, 6.25, 13.12], [0.9, 10.25, 13.15], [3.43, 4.17, 13.15], [1.01, 2.09, 13.19], [4.26, 2.44, 13.28], [4.15, 7.88, 13.38], [2.42, 8.31, 14.1], [5.04, 11.86, 14.43], [2.11, 4.41, 14.66], [5.35, 7.96, 15.0], [1.22, 8.39, 15.72], [1.33, 1.66, 15.81], [3.94, 2.01, 15.91], [3.84, 6.01, 15.95], [0.5, 12.1, 15.95], [3.94, 10.02, 15.98], [1.33, 10.37, 16.08], [1.22, 3.64, 16.17], [5.35, 4.07, 16.9], [2.11, 7.62, 17.23], [5.04, 0.17, 17.46], [2.42, 3.72, 17.79], [4.15, 4.15, 18.52], [4.26, 9.59, 18.61], [1.01, 9.94, 18.71], [0.9, 1.78, 18.74], [3.43, 7.86, 18.74], [1.01, 5.78, 18.78], [4.26, 6.14, 18.88], [4.15, 11.57, 18.97], [2.42, 12.0, 19.69], [5.04, 3.38, 20.03], [2.02, 8.07, 20.14], [5.38, 11.63, 20.62], [1.24, 12.12, 21.31], [1.3, 5.38, 21.46], [3.95, 5.66, 21.62], [3.74, 9.63, 21.48], [0.53, 3.63, 21.5], [3.98, 1.53, 21.69], [1.4, 1.94, 21.63], [1.12, 7.37, 21.68], [5.31, 7.84, 22.5], [2.22, 11.43, 22.82], [5.11, 3.6, 23.02], [2.35, 7.73, 23.14], [4.04, 7.73, 24.07], [3.92, 1.11, 24.49], [1.06, 1.62, 24.31], [1.1, 5.68, 24.4], [3.64, 11.49, 24.24], [0.93, 9.6, 24.24], [4.0, 9.7, 24.62], [4.17, 3.88, 24.62], [2.63, 3.58, 25.81], [4.0, 5.89, 24.66], [5.63, 3.6, 45.28], [4.21, 5.6, 44.22], [1.01, 3.54, 44.08], [1.42, 1.61, 44.14], [2.94, 3.61, 42.81], [5.78, 3.6, 42.64], [1.29, 5.59, 41.31], [4.1, 3.49, 41.36], [4.28, 1.63, 41.36], [5.8, 3.61, 39.9], [2.86, 3.61, 39.96], [4.19, 5.58, 38.52], [1.16, 3.5, 38.52], [1.38, 1.63, 38.52], [2.87, 3.61, 37.08], [5.8, 3.61, 37.14], [1.26, 5.58, 35.7], [4.09, 3.5, 35.7], [4.31, 1.63, 35.7], [5.8, 3.61, 34.26], [2.86, 3.61, 34.32], [4.19, 5.58, 32.88], [1.16, 3.5, 32.88], [1.38, 1.63, 32.88], [2.9, 3.6, 31.41], [5.8, 3.6, 31.51], [1.3, 5.5, 30.08], [4.18, 3.45, 30.0], [4.32, 1.58, 30.04], [5.78, 3.62, 28.7], [2.91, 3.59, 28.66], [4.24, 5.56, 27.25], [1.3, 3.48, 27.16], [1.41, 1.59, 27.31], [5.76, 3.59, 25.97], [5.63, 11.71, 45.28], [4.21, 1.54, 44.22], [1.01, 11.65, 44.08], [1.42, 9.72, 44.14], [2.94, 11.72, 42.81], [5.78, 11.71, 42.64], [1.29, 1.53, 41.31], [4.1, 11.6, 41.36], [4.28, 9.74, 41.36], [5.8, 11.72, 39.9], [2.86, 11.72, 39.96], [4.19, 1.52, 38.52], [1.16, 11.61, 38.52], [1.38, 9.74, 38.52], [2.87, 11.72, 37.08], [5.8, 11.72, 37.14], [1.26, 1.52, 35.7], [4.09, 11.61, 35.7], [4.31, 9.74, 35.7], [5.8, 11.72, 34.26], [2.86, 11.72, 34.32], [4.19, 1.52, 32.88], [1.16, 11.61, 32.88], [1.38, 9.74, 32.88], [2.85, 11.72, 31.38], [5.8, 11.71, 31.49], [1.29, 1.58, 30.07], [4.11, 11.63, 30.04], [4.28, 9.77, 30.06], [5.76, 11.66, 28.62], [2.93, 11.74, 28.54], [4.25, 1.59, 27.09], [1.22, 11.61, 27.4], [1.54, 9.71, 27.3], [0.45, 11.72, 25.82], [5.63, 7.65, 45.28], [4.21, 9.65, 44.22], [1.01, 7.59, 44.08], [1.42, 5.66, 44.14], [2.94, 7.67, 42.81], [5.78, 7.66, 42.64], [1.29, 9.64, 41.31], [4.1, 7.55, 41.36], [4.28, 5.68, 41.36], [5.8, 7.66, 39.9], [2.86, 7.66, 39.96], [4.19, 9.64, 38.52], [1.16, 7.55, 38.52], [1.38, 5.69, 38.52], [2.87, 7.66, 37.08], [5.8, 7.66, 37.14], [1.26, 9.64, 35.7], [4.09, 7.55, 35.7], [4.31, 5.69, 35.7], [5.8, 7.66, 34.26], [2.86, 7.66, 34.32], [4.19, 9.64, 32.88], [1.16, 7.55, 32.88], [1.38, 5.69, 32.88], [2.84, 7.68, 31.41], [5.78, 7.68, 31.51], [1.29, 9.64, 30.13], [4.12, 7.54, 30.07], [4.28, 5.73, 30.07], [5.76, 7.7, 28.71], [2.93, 7.69, 28.59], [4.29, 9.62, 27.21], [1.18, 7.59, 27.44], [1.44, 5.74, 27.3], [0.23, 7.72, 25.94]], "relaxed_positions_A": [[5.49, 4.65, 6.56], [2.18, 8.6, 6.88], [3.78, 8.88, 7.64], [4.27, 2.1, 7.65], [0.95, 2.71, 7.35], [0.94, 6.5, 7.46], [3.62, 0.43, 7.88], [0.9, 10.53, 7.69], [4.14, 10.84, 7.85], [4.16, 4.15, 7.73], [2.49, 4.56, 8.55], [5.13, 8.23, 8.73], [1.94, 0.64, 8.93], [5.36, 4.19, 9.57], [1.23, 4.69, 10.13], [1.28, 10.14, 10.26], [3.9, 10.46, 10.49], [3.81, 2.37, 10.37], [0.51, 8.39, 10.33], [3.97, 6.27, 10.36], [1.33, 6.69, 10.47], [1.19, 12.14, 10.56], [5.35, 0.36, 11.33], [2.12, 3.97, 11.67], [5.04, 8.65, 11.87], [2.42, 0.03, 12.2], [4.15, 0.46, 12.92], [4.26, 5.89, 13.02], [1.01, 6.25, 13.12], [0.9, 10.25, 13.15], [3.43, 4.17, 13.15], [1.01, 2.09, 13.19], [4.26, 2.44, 13.28], [4.15, 7.88, 13.38], [2.42, 8.31, 14.1], [5.04, 11.86, 14.43], [2.11, 4.41, 14.66], [5.35, 7.96, 15.0], [1.22, 8.39, 15.72], [1.33, 1.66, 15.81], [3.94, 2.01, 15.91], [3.84, 6.01, 15.95], [0.5, 12.1, 15.95], [3.94, 10.02, 15.98], [1.33, 10.37, 16.08], [1.22, 3.64, 16.17], [5.35, 4.07, 16.9], [2.11, 7.62, 17.23], [5.04, 0.17, 17.46], [2.42, 3.72, 17.79], [4.15, 4.15, 18.52], [4.26, 9.59, 18.61], [1.01, 9.94, 18.71], [0.9, 1.78, 18.74], [3.43, 7.86, 18.74], [1.01, 5.78, 18.78], [4.26, 6.14, 18.88], [4.15, 11.57, 18.97], [2.42, 12.0, 19.69], [5.04, 3.38, 20.03], [2.03, 8.07, 20.16], [5.36, 11.64, 20.64], [1.23, 12.11, 21.31], [1.31, 5.37, 21.48], [3.95, 5.68, 21.59], [3.73, 9.64, 21.47], [0.53, 3.63, 21.5], [3.97, 1.55, 21.67], [1.38, 1.92, 21.65], [1.11, 7.38, 21.68], [5.3, 7.84, 22.5], [2.21, 11.42, 22.83], [5.1, 3.61, 23.02], [2.32, 7.73, 23.16], [4.03, 7.73, 24.07], [3.95, 1.1, 24.47], [1.05, 1.63, 24.3], [1.09, 5.68, 24.39], [3.63, 11.49, 24.22], [0.91, 9.61, 24.24], [4.01, 9.71, 24.62], [4.16, 3.89, 24.61], [2.63, 3.58, 25.8], [4.01, 5.89, 24.67], [5.65, 3.6, 45.27], [4.23, 5.6, 44.21], [1.03, 3.54, 44.07], [1.44, 1.61, 44.13], [2.96, 3.61, 42.8], [5.8, 3.61, 42.63], [1.31, 5.59, 41.3], [4.12, 3.49, 41.36], [4.3, 1.63, 41.35], [5.82, 3.61, 39.89], [2.88, 3.61, 39.95], [4.21, 5.58, 38.51], [1.18, 3.5, 38.51], [1.4, 1.63, 38.51], [2.88, 3.61, 37.07], [5.82, 3.61, 37.13], [1.28, 5.58, 35.69], [4.11, 3.5, 35.69], [4.33, 1.63, 35.69], [5.82, 3.61, 34.25], [2.88, 3.61, 34.31], [4.21, 5.58, 32.87], [1.18, 3.5, 32.87], [1.4, 1.63, 32.87], [2.9, 3.6, 31.42], [5.81, 3.6, 31.51], [1.32, 5.5, 30.08], [4.2, 3.45, 29.99], [4.33, 1.58, 30.05], [5.77, 3.61, 28.71], [2.91, 3.59, 28.66], [4.26, 5.56, 27.25], [1.31, 3.48, 27.16], [1.42, 1.6, 27.31], [5.76, 3.6, 25.97], [5.65, 11.71, 45.27], [4.23, 1.55, 44.21], [1.03, 11.65, 44.07], [1.44, 9.72, 44.13], [2.96, 11.73, 42.8], [5.8, 11.72, 42.63], [1.31, 1.53, 41.3], [4.12, 11.6, 41.36], [4.3, 9.74, 41.35], [5.82, 11.72, 39.89], [2.88, 11.72, 39.95], [4.21, 1.53, 38.51], [1.18, 11.61, 38.51], [1.4, 9.75, 38.51], [2.88, 11.72, 37.07], [5.82, 11.72, 37.13], [1.28, 1.53, 35.69], [4.11, 11.61, 35.69], [4.33, 9.75, 35.69], [5.82, 11.72, 34.25], [2.88, 11.72, 34.31], [4.21, 1.53, 32.87], [1.18, 11.61, 32.87], [1.4, 9.75, 32.87], [2.86, 11.73, 31.38], [5.81, 11.71, 31.49], [1.31, 1.59, 30.06], [4.14, 11.63, 30.04], [4.29, 9.77, 30.06], [5.76, 11.67, 28.63], [2.95, 11.75, 28.54], [4.27, 1.58, 27.08], [1.24, 11.62, 27.42], [1.54, 9.71, 27.32], [0.46, 11.73, 25.83], [5.65, 7.65, 45.27], [4.23, 9.66, 44.21], [1.03, 7.6, 44.07], [1.44, 5.67, 44.13], [2.96, 7.67, 42.8], [5.8, 7.66, 42.63], [1.31, 9.64, 41.3], [4.12, 7.55, 41.36], [4.3, 5.69, 41.35], [5.82, 7.67, 39.89], [2.88, 7.67, 39.95], [4.21, 9.64, 38.51], [1.18, 7.55, 38.51], [1.4, 5.69, 38.51], [2.88, 7.67, 37.07], [5.82, 7.67, 37.13], [1.28, 9.64, 35.69], [4.11, 7.55, 35.69], [4.33, 5.69, 35.69], [5.82, 7.67, 34.25], [2.88, 7.67, 34.31], [4.21, 9.64, 32.87], [1.18, 7.55, 32.87], [1.4, 5.69, 32.87], [2.85, 7.69, 31.41], [5.79, 7.68, 31.5], [1.31, 9.65, 30.12], [4.14, 7.55, 30.07], [4.3, 5.72, 30.08], [5.77, 7.7, 28.71], [2.95, 7.68, 28.59], [4.31, 9.63, 27.21], [1.19, 7.59, 27.45], [1.45, 5.73, 27.3], [0.24, 7.72, 25.94]], "largest_force_eV_per_A": 0.011}, "notes_on_the_results": {"warnings": ["BaZnO₂'s bare levels, and so the dipole, are those of its partly filled plane, and may be far from a real surface's. So may the line-up, where the crystals hardly bond.", "In the slab of BaTiO₃, the elements' potentials have shifted from the bulk's by amounts that differ by 0.60 eV, and their mean places its edges.", "BaTiO₃'s bare levels, and so the dipole, are those of its partly filled plane, and may be far from a real surface's. So may the line-up, where the crystals hardly bond.", "The joined cell has rearranged, moving an atom of O in BaZnO₂ by 1.8 Å, and another search could end elsewhere.", "The crystals have begun to react or mix, and the values include that. These atoms have lost at least half of their shortest bonds to their own crystal, and are bonded to the other: 1 O of BaZnO₂ (from Zn to Ba)."]}, "run_times": ["structure search with the learned potential PET-MAD and D3 (189 atoms): 361 s on 16 vCPUs (AMD EPYC).", "r²SCAN+rVV10 potentials and edges of a bulk crystal in our DFT code, 2 runs (5 to 12 atoms): 7 to 10 s each on 16 vCPUs (Intel Xeon).", "HSE06 band edges of a bulk crystal in our DFT code, 2 runs (5 to 12 atoms): 13 to 14 s each on 16 vCPUs (AMD EPYC, Intel Xeon).", "r²SCAN+rVV10 relaxation of a slab in our DFT code, 3 runs (84 to 189 atoms): 105 to 711 s each on 16 vCPUs (AMD EPYC).", "r²SCAN+rVV10 single point of a slab in our DFT code, 3 runs (84 to 189 atoms): 36 to 381 s each on 16 vCPUs (AMD EPYC)."]}